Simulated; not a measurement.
{"formula": "CsHgAlF6", "space_group": "Imma", "property": "elastic stiffness", "method": {"name": "r²SCAN, from the stresses under strains of about 1% with the atoms relaxed, at 0 K", "program": "dft", "known_error": "In our tests of r²SCAN on semiconductors and insulators without moments, the bulk modulus was typically 6% from the measured one (167 crystals), and the shear modulus 4%, mostly too high (57)."}, "notes": ["The constants are the independent ones, in Voigt's notation, with x along a and y in the plane of a and b.", "The first three moduli are a polycrystal's, as Hill's means of Reuss's and Voigt's bounds, and they give the sound speeds and the Debye temperature. The hydrostatic bulk modulus is a single crystal's, in the limit of zero pressure. The minimum conductivity is Cahill's estimate of what vibrations alone would carry in the same solid fully disordered, at high temperature, and isn't the crystal's.", "An elastically stable crystal can still have unstable vibrations.", "The values leave out spin–orbit coupling.", "The remaining notes are on the crystal's structure and ground state.", "The gap of a halide in r²SCAN is typically 25 to 35% too narrow, by our tests.", "With spin–orbit coupling a gap in r²SCAN is usually too narrow, so it needn't be nearer the real one than the gap without."], "caution": "The crystal's structure or ground state is in some doubt; see the notes after the results.", "structure": {"cell": {"a": 7.695, "b": 7.279, "c": 10.292}, "sites": [["Cs", "4e", 0, 0.25, 0.6497], ["Hg", "4c", 0.25, 0.25, 0.25], ["Al", "4a", 0, 0, 0], ["F", "4e", 0, 0.25, 0.3553], ["F", "4e", 0, 0.25, 1.0121], ["F", "16j", 0.165, -0.0092, 0.1237]], "relaxed_in": "r²SCAN", "starting_structure": "a guess, made by putting other elements into a known structure and scaling its cell"}, "values": {"bulk_modulus_GPa": 42.4, "shear_modulus_GPa": 20.9, "young_modulus_GPa": 53.8, "poisson_ratio": 0.29, "elastically_stable": true, "elastic_constants_GPa": {"C11": 63.1, "C12": 25.7, "C13": 30.3, "C22": 98.9, "C23": 22.2, "C33": 67.1, "C44": 27.0, "C55": 13.5, "C66": 18.9}, "density_g_per_cm3": 5.47, "hydrostatic_bulk_modulus_GPa": 42.0, "bulk_modulus_bounds_GPa": [42.0, 42.8], "shear_modulus_bounds_GPa": [19.8, 21.9], "universal_anisotropy_index": 0.57, "bulk_over_shear_modulus": 2.03, "young_moduli_along_x_y_z_GPa": [46.7, 86.6, 51.5], "linear_compressibilities_along_x_y_z_per_TPa": [9.28, 5.72, 8.82], "longitudinal_sound_speed_km_per_s": 3.58, "transverse_sound_speed_km_per_s": 1.95, "mean_sound_speed_km_per_s": 2.18, "debye_temperature_K": 257, "minimum_lattice_thermal_conductivity_W_per_m_K": 0.66}, "ground_state": {"method": "r²SCAN", "program": "dft", "energy_above_hull_meV_per_atom": 0, "magnetic_order": "none"}, "notes_on_the_results": {"notes": ["The remaining notes are on the crystal's structure and ground state.", "The crystal's relaxation moved far from the starting structure."]}, "run_times": {"this_property": ["r²SCAN relaxation in a fixed cell for the elastic constants, 7 runs (18 atoms, 72 k-points): from 4 s (2 steps) to 50 s (5 steps) on 16 vCPUs, summing to 2.2 min."]}}